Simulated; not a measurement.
{"property": "ideal tensile strength", "host": "Cu6Sn5", "host_structure": "η′-phase", "load": "tension along [0 1 0]", "series": ["Ideal strengths of η′-phase Cu6Sn5", "The ideal strength of η′-phase crystals in tension along [0 1 0]"], "definition": "The crystal is stretched along [0 1 0], which is z, with its atoms and the other five stresses relaxed. The x axis is along [1 0 0]. The ideal strength is the first peak of the true stress against the engineering strain, along a path that keeps the cell's periodicity and the symmetry that the load leaves. It is an upper bound for a crystal with no defects, and real ones usually fail far below it.", "method": "r²SCAN, PBEsol and RPBE each relaxed the crystal and followed its own path, in VASP 6.6.1 (a patched build), in a cell of 22 atoms with 240 k-points and Methfessel–Paxton smearing of 0.2 eV. All values are from plane waves to 600 eV and the PAW datasets Cu_GW and Sn_d_GW. Stresses were corrected for the basis's Pulay stress. An optimiser of ours relaxed whatever the load's symmetry leaves free, until what was left should change the stress by about 1% or 0.02 GPa, though a point, even the peak, can be some 6% high where the crystal is about to give way. The highest point was then nudged, within that symmetry, and relaxed again more tightly. A fall of under 2% or 0.12 GPa isn't counted as a peak. The peak is the highest calculated point, so its strain can be off by half a step, and its stress can be about 2% low. The runs had no spin. r²SCAN's path was tested near its highest stress, and further back if it was unstable there. The test took the phonons by finite displacements (Phonopy), at Γ alone, and long waves in every direction from the elastic constants under that stress. It misses instabilities at other wavevectors, and any that has healed by that strain. Wavevectors are in the conventional cell's reciprocal vectors. There is no spin–orbit coupling, zero-point motion or temperature.", "known_errors": "On the cases calculated so far, the main method missed its check against published measurements, most of them taken from abstracts or at second hand: the limit in tension should be at least the strength of the best whiskers, nanowires and sheets, and was 2.4 times that at the median of 31 axes. But it was over 10% below in 5, mostly fcc metals along [1 1 0], whose measurements are themselves doubtful. Over all, the order was right in 84% of the pairs whose measurements differ by over 30%. In a sample of cases, a finer k-mesh with less smearing moved most peaks by under 1%, but several metals' by up to 7%. Where a curve pauses, the mesh can also decide whether that pause counts as the first peak, and so change the value severalfold. Single points in a second code, our DFT code, on the same structures gave most peak stresses within 2%, and all over 1 GPa within 6%. A metal's first slope is less certain than its peak. ", "doubts": ["Some of these results are doubtful; see the notes after them."], "peak_stress_GPa": {"r2SCAN": 8.77, "PBEsol": 8.43, "RPBE": 6.17}, "agreement": "The methods span 2.6 GPa, or 33% of their mean size.", "strain_at_the_peak_percent": {"r2SCAN": 18.6, "PBEsol": 17.5, "RPBE": 12.8}, "how_the_path_ends": {"r2SCAN, PBEsol and RPBE": "The stress passes through a smooth peak."}, "earlier_instability": "In r²SCAN no tested phonon or long wave is clearly unstable at a strain of 17.5%, where the stress is 100% of its highest.", "unstrained_crystal": {"space_group": "C2/c (15)", "conventional_cell_to_which_the_indices_refer": {"r2SCAN": {"a_ang": 11.0, "b_ang": 7.286, "c_ang": 9.801, "beta": 98.49}, "PBEsol": {"a_ang": 10.933, "b_ang": 7.248, "c_ang": 9.746, "beta": 98.52}, "RPBE": {"a_ang": 11.268, "b_ang": 7.47, "c_ang": 10.05, "beta": 98.56}}, "structure_r2SCAN": {"cell_ang": [[5.5, 0.0, -3.643], [5.5, 0.0, 3.643], [-1.447, -9.694, 0.0]], "atoms_ang": ["Cu 6.318 -1.969 -0.183", "Cu 3.958 -2.878 -0.183", "Cu 3.235 -7.724 0.183", "Cu 5.595 -6.816 0.183", "Cu 7.990 -5.902 0.032", "Cu 0.840 -8.638 0.032", "Cu 1.563 -3.791 -0.032", "Cu 8.713 -1.056 -0.032", "Cu 0.000 0.000 0.000", "Cu -0.723 -4.847 0.000", "Cu 5.138 -2.423 -2.466", "Cu 4.415 -7.270 2.466", "Sn 3.539 -5.132 1.188", "Sn 5.291 -9.408 1.188", "Sn 6.014 -4.561 -1.188", "Sn 4.262 -0.285 -1.188", "Sn 8.131 -3.462 1.139", "Sn 2.145 -1.385 1.139", "Sn 1.422 -6.232 -1.139", "Sn 7.408 -8.309 -1.139", "Sn 5.138 -2.423 2.194", "Sn 4.415 -7.270 -2.194"]}}, "path_r2SCAN": {"columns": ["strain_percent", "stress_GPa", "energy_meV_per_atom", "volume_change_percent", "strain_along_x_percent", "strain_along_y_percent", "the_Cu–Cu_bond_that_stretches_most_ang"], "rows": ["0.0 | 0.0 | 0.0 | 0.0 | 0.0 | 0.0 | 2.609", "1.0 | 1.11 | 0.6 | 0.4 | -0.2 | -0.3 | 2.629", "2.5 | 2.54 | 3.7 | 1.0 | -0.6 | -0.9 | 2.662", "5.0 | 4.4 | 13.0 | 1.9 | -1.3 | -1.7 | 2.719", "7.5 | 6.22 | 27.1 | 2.8 | -1.9 | -2.4 | 2.783", "10.0 | 7.51 | 45.1 | 3.8 | -2.4 | -3.3 | 2.859", "11.2 | 7.75 | 55.0 | 4.2 | -2.4 | -4.1 | 2.987", "12.5 | 7.67 | 65.0 | 4.6 | -2.3 | -4.8 | 3.177", "13.1 | 7.61 | 69.8 | 4.8 | -2.3 | -5.1 | 3.288", "13.8 | 7.67 | 74.5 | 5.0 | -2.4 | -5.3 | 3.369", "14.4 | 7.82 | 79.4 | 5.2 | -2.5 | -5.6 | 3.428", "15.0 | 8.04 | 84.4 | 5.5 | -2.7 | -5.7 | 3.477", "17.5 | 8.73 | 105.4 | 6.2 | -2.9 | -6.8 | 3.631", "18.6 | 8.77 | 115.3 | 6.5 | -3.1 | -7.3 | 3.681", "20.0 | 8.7 | 127.0 | 6.7 | -3.3 | -7.9 | 3.73", "22.5 | 7.92 | 146.9 | 7.2 | -3.5 | -9.1 | 3.833"]}, "tests_of_stability_r2SCAN": {"columns": ["strain_percent", "lowest_phonon", "stiffness_of_the_softest_long_wave_GPa"], "rows": ["17.5 | 0.49 THz at Γ | 5.9"]}, "path_PBEsol_strain_percent_and_stress_GPa": "0.0 -0.03; 1.0 1.06; 2.5 2.46; 5.0 4.28; 7.5 6.02; 10.0 7.3; 12.5 8.25; 12.8 8.25; 13.1 8.1; 13.8 8.1; 15.0 8.23; 17.5 8.43; 20.0 8.16", "path_RPBE_strain_percent_and_stress_GPa": "0.0 0.0; 1.0 0.83; 2.5 1.87; 5.0 3.34; 7.5 4.48; 10.0 5.41; 12.5 6.15; 12.8 6.17; 13.1 6.16; 13.8 6.1; 14.4 5.97; 15.0 6.13; 17.5 6.36", "at_the_highest_stress_r2SCAN": {"space_group": "C2/c (15)", "stresses_xx_yy_zz_yz_xz_xy_GPa_tension_positive": [-0.01, -0.01, 8.77, 0.0, 0.0, 0.0], "bonds_in_the_cell_with_their_lengths_unstrained_and_here_ang": ["4 Cu–Cu: 2.61 to 3.68", "4 Cu–Sn: 2.81 to 3.12", "4 Cu–Sn: 2.76 to 3.02", "4 Cu–Sn: 2.74 to 2.93", "4 Cu–Sn: 2.74 to 2.91", "4 Cu–Sn: 2.69 to 2.83", "4 Cu–Sn: 2.75 to 2.89", "14 more sets", "4 Cu–Cu: 2.57 to 2.48", "4 Cu–Cu: 2.65 to 2.50", "4 Cu–Cu: 2.72 to 2.43"], "structure": {"cell_ang": [[5.329, 0.154, -4.322], [5.329, 0.154, 4.322], [-1.672, -9.025, 0.0]], "atoms_ang": ["Cu 6.056 -1.611 -0.051", "Cu 3.766 -2.595 -0.051", "Cu 2.930 -7.107 0.051", "Cu 5.220 -6.123 0.051", "Cu 7.497 -5.157 0.143", "Cu 0.652 -8.073 0.143", "Cu 1.489 -3.560 -0.143", "Cu 8.333 -0.645 -0.143", "Cu 0.000 0.000 0.000", "Cu -0.836 -4.512 0.000", "Cu 4.911 -2.103 -3.515", "Cu 4.075 -6.615 3.515", "Sn 3.278 -4.811 1.594", "Sn 4.872 -8.419 1.594", "Sn 5.708 -3.907 -1.594", "Sn 4.114 -0.298 -1.594", "Sn 7.896 -2.911 1.660", "Sn 1.926 -1.294 1.660", "Sn 1.090 -5.806 -1.660", "Sn 7.060 -7.424 -1.660", "Sn 4.911 -2.103 2.444", "Sn 4.075 -6.615 -2.444"]}}, "notes_on_the_results": {"doubts": ["r²SCAN gave no phonons or elastic constants with no load. Its run crashed, or ran out of time or memory.", "In r²SCAN the structure changes abruptly, or the stress dips, just past 11.2% strain and 7.75 GPa, so its highest stress may be another form's."]}, "run_times": ["r²SCAN relaxation of the crystal, in VASP (22 atoms): 7,616 s on 32 vCPUs (AMD EPYC).", "r²SCAN relaxations along the path, in VASP, 15 runs (22 atoms): 1,504 to 7,634 s each on 32 vCPUs (AMD EPYC, Intel Xeon).", "phonons and stiffness of the unstrained crystal, in VASP, with no result as it passed its time limit: 36,004 s on 32 vCPUs (AMD EPYC).", "r²SCAN phonons and stiffness of the strained crystal, in VASP (22 atoms): 31,956 s on 32 vCPUs (Intel Xeon).", "PBEsol relaxation of the crystal, in VASP (22 atoms): 2,023 s on 32 vCPUs (AMD EPYC).", "PBEsol relaxations along the path, in VASP, 11 runs (22 atoms): 1,401 to 5,078 s each on 32 vCPUs (AMD EPYC, Intel Xeon).", "RPBE relaxation of the crystal, in VASP (22 atoms): 2,300 s on 32 vCPUs (Intel Xeon).", "RPBE relaxations along the path, in VASP, 12 runs (22 atoms): 1,568 to 6,338 s each on 32 vCPUs (AMD EPYC, Intel Xeon)."]}